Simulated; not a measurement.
{"reaction": "WOF4 + SiH3N(CH3)2 → WO(N(CH3)2)F3 + SiH3F", "what": "Exchange of ligands in the gas: F on W changes places with N(CH3)2 on the Si of SiH3N(CH3)2.", "about": "One reaction of two uncharged molecules in the gas. The first is a precursor for atomic layer or chemical vapour deposition, a fragment of one or the product of its earlier exchanges, and the other a co-reactant, etchant, by-product or radical that it may meet. Such reactions run where doses overlap, and are only analogues of those on a surface. The reaction was listed by rule, so the same pair may react faster in another way, and its molecules may never have been made. Each is taken as a monomer, though some, such as BH3 and many of Al's, dimerise. Formulas show which atoms are joined, and no multiple bonds.", "method": {"program": "PySCF 2.15.1, in Gaussian basis sets with density fitting. Elements beyond Kr have scalar-relativistic core potentials, and lighter ones no relativity.", "search": "The learned potential OrbMol-v2 searched each molecule's shapes, conformers and spins. It sought the path from random guesses with the bonds half made, and by drawing the free molecules together, and followed each saddle down on both sides. Isomers of one complex are taken to interconvert freely.", "structures": "The lowest few forms of each molecule and the lowest path's saddles were relaxed in ωB97X-D3(BJ), in def2-TZVP with def2-SVP on C and H. So were that path's intermediates, and the reactants' complex and the deepest one where the potential binds them by over 34 kJ/mol, in one whole spin. That functional also gave the harmonic vibrations (by finite differences), the dipoles, the Mayer bond orders and the Hirshfeld charges, whose free atoms are spherical, spin-restricted Hartree–Fock ones. A structure that is marked as repeated is ωB97X-V's instead, as are its vibrations.", "energies": "Single points on those structures in def2-TZVPD, with no counterpoise correction. ωB97M-V is the main method, and each molecule has the spin that is lowest in it. Open shells are unrestricted, and so is a singlet saddle, pair's complex or molecule with a partly filled d shell, where ωB97X-D3(BJ) finds that lower. Those states were tested for stability only in that functional, from which the others start. The d⁰ molecules of Cr, Ru and Os were tested too, unless a doubt says otherwise, but are taken as open shells only where all four functionals prefer that by 8 kJ/mol or more, since exact exchange favours it. Other singlet molecules are restricted and untested. r²SCAN has no exact exchange, and usually puts barriers too low. Spin–orbit coupling is left out, but for the levels of free O, OH and halogen atoms, which are from separate first-order PBE0 runs in our DFT code.", "CCSD(T)": "On restricted Hartree–Fock orbitals with a frozen core, in def2-TZVPP, plus MP2's change on going to def2-QZVPP. It isn't extrapolated to a complete basis. Transition metals' outer s and p shells, and the d shells of Ga to Br and In to I, are correlated in these valence bases with no counterpoise correction, which overbinds their saddles and complexes (by up to 26 kJ/mol, or 39%, in a few tests in MP2).", "thermal_terms": "Ideal gases at 1 bar, of rigid rotors with unscaled harmonic vibrations, each in one conformer. The entropy of modes under about 100 cm⁻¹ is damped by Grimme's formula. All the methods share these terms.", "rates": "Transition-state theory from the free reactants over each saddle, with Eckart's tunnelling. That is in series with their meeting, as hard spheres 5 Å across, and with the products' parting, by detailed balance with such a meeting (or for a single product, with its falling apart at kT/h). They're forward rates, in the limit of high pressure, with any complex in a steady state. An error of 10 kJ/mol changes one eightfold at 300 °C. The shared entropies' error can be tenfold too, and isn't in the spread."}, "known_errors": ["Against measurements on small molecules, ωB97M-V missed three of our five marks. Its reaction enthalpies are off by 7 kJ/mol on average (8%) in 27 cases with no transition metal, which passed, and by 20 (24%) in 14 with one, which missed. Its 16 rates of abstraction are off threefold on average, which passed. Its 12 other rates are off twentyfold, and their changes between like cases by 106%, which missed. The worst are its only two of transition metals: Ti(NMe2)4 with NH3 is ten million times too slow, for no known reason, and Fe(CO)4 with H2, which changes spin, 20,000 times too fast. Its 20 activation energies are off by 7 kJ/mol (42%), which missed. In that order CCSD(T), which lacks that Ti case, is off by 6%, 16%, elevenfold, eightfold and 21%. Four more cases have no calculated rate. Nearly all the rates are of silanes and germanes, and none is of Mo, W, Ru, Rh or Ir, nor of an exchange between centres, a silylation, an addition to an oxo or a transfer of O.", "In 47 random cases with a rate, most of them small, a separate search from other random starts gave one over ten times higher in 1 (2%), by 300,000 times, and over ten times lower in 2.", "DFT refines only the potential's lowest saddle for a stage, unless that fails. "], "molecules": {"WOF4": {"spin": "singlet", "reacting_bonds": ["W–F 1.85 Å, order 1.02"], "charges_e": ["W +1.01"], "dipole_D": 0.39, "symmetry_number": 4}, "SiH3N(CH3)2": {"spin": "singlet", "reacting_bonds": ["Si–N 1.72 Å, order 1.11"], "charges_e": ["Si +0.34"], "dipole_D": 1.06, "symmetry_number": 1}, "WO(N(CH3)2)F3": {"spin": "singlet", "reacting_bonds": ["W–N 1.90 Å, order 1.28"], "charges_e": ["W +0.88"], "dipole_D": 5.59, "symmetry_number": 1}, "SiH3F": {"spin": "singlet", "reacting_bonds": ["Si–F 1.61 Å, order 1.06"], "charges_e": ["Si +0.43"], "dipole_D": 1.32, "symmetry_number": 3}}, "reaction_enthalpy_at_298_K_kJ_mol": {"ωB97M-V": -49.6, "PW6B95-D3(BJ)": -58.2, "PBE0-D3(BJ)": -53.9, "r²SCAN-D4": -51.2, "CCSD(T)": -65.2, "range": "15.6 kJ/mol, 28% of their mean size", "signs": "agree"}, "of_which_zero_point_kJ_mol": -0.6, "reaction_entropy_at_298_K_J_mol_K": -2.0, "ωB97M-V_reaction_free_energy_at_1_bar_kJ_mol": {"100 °C": -48.2, "200 °C": -47.1, "300 °C": -45.9, "400 °C": -44.5}, "paths": [{"whole_spin": "singlet", "tries": 192, "path": "The lowest found. A lower one may exist.", "stages": [{"repeated": "So it was repeated in ωB97X-V, which gave any structure and vibrations here. ", "saddle_between": "the reactants' complex and the products' complex, by descents on the potential, whose saddle is like this one", "imaginary_mode_cm-1": "213i", "enthalpy_over_the_free_reactants_at_298_K_kJ_mol": {"ωB97M-V": -30.9, "PW6B95-D3(BJ)": -28.0, "PBE0-D3(BJ)": -20.2, "r²SCAN-D4": -23.7, "range": "10.7 kJ/mol, 42% of their mean size", "signs": "agree"}, "of_which_zero_point_kJ_mol": 8.6, "entropy_at_298_K_J_mol_K": -199.1, "parting": ["W–F 2.20 Å, order 0.30", "Si–N 2.07 Å, order 0.56"], "forming": ["W–N 2.12 Å, order 0.69", "Si–F 1.79 Å, order 0.64"], "charge_on_the_first_reactants_atoms_e": -0.07, "structure_Å": "W 0.00 0.00 0.00; F 2.15 0.50 0.03; F 0.04 0.48 -1.79; F 0.70 -1.66 -0.42; F -0.12 1.78 0.49; O -1.57 -0.47 0.35; C 1.12 -1.67 2.29; H 0.19 -2.25 2.31; H 1.82 -2.13 1.58; H 1.58 -1.69 3.29; N 0.85 -0.25 1.92; C 0.09 0.37 3.03; H 0.73 0.39 3.93; H -0.20 1.40 2.77; H -0.82 -0.22 3.25; Si 2.66 0.74 1.73; H 4.03 0.95 1.17; H 3.03 -0.03 2.96; H 2.11 2.06 2.11"}], "lowest_complexes_found": [{"what": "the reactants' complex", "enthalpy_over_the_free_reactants_at_298_K_kJ_mol": {"ωB97M-V": -97.6, "PW6B95-D3(BJ)": -91.8, "PBE0-D3(BJ)": -85.9, "r²SCAN-D4": -89.5, "range": "11.7 kJ/mol, 13% of their mean size", "signs": "agree"}, "entropy_at_298_K_J_mol_K": -189.8, "parting": ["W–F 1.87 Å, order 0.94", "Si–N 1.79 Å, order 0.90"], "forming": ["W–N 2.45 Å, order 0.28", "Si–F 2.80 Å, order 0.04"], "charge_on_the_first_reactants_atoms_e": -0.15}]}], "rates": {"°C": [100, 200, 300, 400], "log10_rate_constant_cm3_per_molecule_and_s": {"ωB97M-V": [-12.5, -13.2, -13.6, -13.9], "PW6B95-D3(BJ)": [-12.9, -13.5, -13.9, -14.1], "PBE0-D3(BJ)": [-14.0, -14.4, -14.6, -14.7], "r²SCAN-D4": [-13.5, -14.0, -14.3, -14.5], "range": [1.5, 1.2, 1.0, 0.8]}, "ωB97M-V_log10_chance_per_collision": [-3.0, -3.7, -4.2, -4.5], "ωB97M-V_limited_at_300_°C_by": "a saddle", "ωB97M-V_tunnelling_factor_at_the_highest_saddle": [1.0, 1.0, 1.0, 1.0]}, "doubts": ["Some of these results are doubtful; see the notes after them."], "notes_on_the_results": {"doubts": ["Its highest saddle lies below the free reactants in electronic energy, where transition-state theory overstates the rate. No barrier was sought on the way into the complex before it."]}, "run_times": ["search over shapes, conformers and spins, with the learned potential OrbMol-v2, 4 runs (5 to 14 atoms): 13 to 47 s each on 4 vCPUs (AMD EPYC, Intel Xeon).", "ωB97X-D3(BJ) relaxations and vibrations, and single points in four functionals, in PySCF, 2 runs (6 to 14 atoms): 185 to 1,058 s each on 8 vCPUs (AMD EPYC, Intel Xeon).", "ωB97X-D3(BJ) relaxations and vibrations, and single points in four functionals, in PySCF, 2 runs (5 to 13 atoms): 30 to 245 s each on 4 vCPUs (AMD EPYC).", "search for a reaction's path, with the learned potential OrbMol-v2, 2 runs (19 atoms): 415 to 1,315 s each on 16 vCPUs (AMD EPYC, Intel Xeon).", "ωB97X-D3(BJ) saddle search and vibrations, and single points in four functionals, in PySCF (19 atoms): 2,336 s on 16 vCPUs (AMD EPYC).", "ωB97X-V saddle search and vibrations, and single points in four functionals, in PySCF (19 atoms): 2,015 s on 32 vCPUs (AMD EPYC).", "ωB97X-D3(BJ) relaxation of a complex, its vibrations, and single points in four functionals, in PySCF (19 atoms): 1,320 s on 16 vCPUs (AMD EPYC).", "CCSD(T) in a triple-zeta basis, and MP2 in that and a quadruple-zeta one, in PySCF, 2 runs (6 to 13 atoms): 349 to 486 s each on 8 vCPUs (AMD EPYC).", "CCSD(T) in a triple-zeta basis, and MP2 in that and a quadruple-zeta one, in PySCF (14 atoms): 2,846 s on 32 vCPUs (AMD EPYC).", "CCSD(T) in a triple-zeta basis, and MP2 in that and a quadruple-zeta one, in PySCF (5 atoms): 18 s on 4 vCPUs (AMD EPYC)."]}